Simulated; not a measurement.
{"material": "F-43m AlP(100) on I4₁/a CaZnF₄(001)", "family": "junctions of semiconductors and insulators", "design": {"substrate": "CaZnF4", "film": "AlP", "fit": 1}, "method": "One abrupt interface between two stoichiometric slabs in vacuum, at 0 K, with the film strained to the substrate. Indices are on the axes of each space group's standard setting. Each crystal was relaxed beforehand in r²SCAN+rVV10 in VASP. The learned potential PET-MAD ranked its faces and endings, and with D3 chose the arrangement, and but for magnetic metals and some other magnets set the film's thinning and inner displacements and each slab's far face, which DFT holds as they are. r²SCAN+rVV10 in our DFT code (PAW, 480 eV, dipole correction) relaxed up to 6 Å on each side of the interface, and the same atoms of each slab alone, for up to three pairs of endings. The values are those of the pair with the highest work of separation less the cost of its two cuts, which is the potential's less what the bare slabs gain in DFT. Band edges are those of the unstrained bulk crystals in HSE06, plus any spin–orbit shift from r²SCAN in VASP, lined up by the atoms' potentials in each slab's middle, and followed to the interface along any field there.", "check_against_measurements": {"summary": "The valence offsets were compared with published measurements on 103 pairs, whatever face was measured, and the conduction offsets on 40, many of them derived from measured gaps. They were 0.91 and 0.93 eV off (root mean square). Half of the valence offsets were within 0.38 eV, but 19 missed by over 1 eV, and the worst by 3.9 eV. Sorted afterwards, those with a face that is said to be made neutral by a partly filled plane, or with a warning of a field, did no better than predicting no change, and those with a gap of over 6 eV were about 1.2 eV off. The work and the dipole are unchecked. About a fifth of the library was added after this comparison: most of its magnets, ordered alloys and semimetals, every crystal of over 24 atoms, and those with Pr, Nd or a noble gas.", "properties": {"valence offset": {"bar": "missed, with a mean error in a change of 0.92 eV, against a bar of 0.35 and 1.76 for predicting no change", "least_change_taken_as_resolved": "0.95 eV"}, "conduction offset": {"bar": "missed, with a mean error in a change of 0.70 eV, against a bar of 0.35 and 1.42 for predicting no change", "least_change_taken_as_resolved": "0.95 eV"}}}, "known_limit": "Our DFT code often warns that a k-mesh, which is shifted off Γ, lacks the crystal's symmetry. For 107 bulk crystals with that warning, the HSE06 gaps were within 0.1 eV of VASP's. Its effect on the slabs is untested.", "warnings": ["Nothing tests how far the two crystals would react in time, or whether this interface could be grown. Other faces, endings or oxygen contents can give very different values."], "caution": "Some of these results are doubtful; see the notes after them.", "substrate": {"formula": "CaZnF4", "space_group": "I4_1/a", "lattice_lengths_A": [5.239, 5.239, 10.921], "face": "(001)", "cells_in_the_ending": 1, "outer_planes_before_relaxing": "F₂, CaZn at 1.0 Å, F₂ at 2.0 Å, F₂ at 2.7 Å", "on_the_relaxed_bare_face": "each element's outermost atom lies at a depth of 0.0 Å for F, 0.8 Å for Zn and 1.0 Å for Ca", "hse06_gap_eV": 7.82, "r2scan_rvv10_gap_without_spin_orbit_coupling_eV": 6.02, "spin_orbit_coupling_included": true, "bare_ionisation_energy_eV": 10.4, "bare_electron_affinity_eV": 2.58}, "film": {"formula": "AlP", "space_group": "F-43m", "lattice_lengths_A": [5.464, 5.464, 5.464], "face": "(100)", "cells_in_the_ending": 2, "outer_planes_before_relaxing": "P, Al₂ at 1.4 Å, P₂ at 2.7 Å", "on_the_relaxed_bare_face": "each element's outermost atom lies at a depth of 0.0 Å for P and 1.7 Å for Al", "note": "The lattice lengths are the unstrained crystal's, and the bare levels the strained film's.", "hse06_gap_eV": 2.27, "r2scan_rvv10_gap_without_spin_orbit_coupling_eV": 1.86, "spin_orbit_coupling_included": false, "bare_ionisation_energy_eV": 7.29, "bare_electron_affinity_eV": 5.02}, "fit": "2 cells of AlP(100) on 1 of CaZnF₄(001), with [001] along [100], in 27.5 Å² and 70 atoms; the film is strained by −4.1% and −4.1% in the plane and +3.8% along its normal", "values": {"valence_offset_eV": 5.55, "conduction_offset_eV": -0.01, "work_of_separation_J_per_m2": 2.19, "shortest_distance_across_A": 1.77, "interface_dipole_eV": 2.44, "alignment": "between types I and II, as the two conduction edges are nearly level"}, "standard_errors": {}, "definitions": {"valence_offset_eV": "The film's valence edge less the substrate's.", "conduction_offset_eV": "The film's conduction edge less the substrate's.", "work_of_separation_J_per_m2": "The energy to part the interface into two relaxed slabs, with the film still strained.", "shortest_distance_across_A": "The shortest distance between an atom of the substrate and one of the film.", "interface_dipole_eV": "How far joining raises the film's levels against the substrate's, from where a common vacuum level puts them."}, "search": ["the learned potential PET-MAD, with D3's dispersion, relaxed 32 placings of 2 pairs of endings, and has a work of separation of 2.20 J/m² for this one", "CaZnF₄ ends, before relaxing and in one cell of its face, in F₂, CaZn at 1.0 Å, F₂ at 2.0 Å, F₂ at 2.7 Å", "AlP(100) is made neutral by a partly filled outer plane, and ends, before relaxing and in 2 cells of its face, in P, Al₂ at 1.4 Å, P₂ at 2.7 Å"], "other_endings": ["in the same DFT with AlP ending in Al, P₂ at 1.4 Å, Al₂ at 2.7 Å, which ranks 0.37 J/m² behind: valence offset +6.93 eV, conduction offset +1.37 eV, dipole +2.15 eV and work of separation 1.55 J/m², with a bare ionisation energy of 5.63 eV for AlP and Al–F nearest across (its joined cell's furthest atom, of Ca, moved 0.71 Å; less sure, for a rearranged bare slab)"], "bonding": "shortest distance across 1.77 Å (Al–F, the film's atom first); contacts within 1.17 times their covalent radii and 0.7 Å of both atoms' shortest: Al–F 10.9 per nm² at 1.77–1.91 Å, P–Zn 3.6 per nm² at 2.24 Å, P–Ca 3.6 per nm² at 2.86 Å", "structure": {"cell_A": [[5.239, 0.0, 0.0], [0.0, 5.239, 0.0], [0.0, 0.0, 53.76]], "symbols": "F F Ca Zn F F F F Ca Zn F F F F Ca Zn F F F F Ca Zn F F F F Ca Zn F F F F Ca Zn F F F F Ca Zn F F P Al Al P P Al Al P P Al Al P P Al Al P P Al Al P P Al Al P P Al Al P", "substrate_atoms": 42, "positions_from_the_learned_potential_A": [[4.13, 3.94, 7.29], [1.11, 1.3, 7.29], [2.62, 2.62, 8.3], [5.24, 0.0, 8.09], [3.88, 0.94, 9.14], [1.35, 4.3, 9.14], [1.39, 1.71, 10.05], [3.85, 3.54, 10.05], [2.62, 0.0, 10.95], [5.24, 2.62, 11.01], [0.95, 4.0, 11.96], [4.29, 1.24, 11.96], [1.66, 1.27, 12.72], [3.57, 3.97, 12.72], [0.0, 0.0, 13.72], [2.62, 2.62, 13.72], [1.27, 3.57, 14.72], [3.97, 1.66, 14.72], [3.97, 4.28, 15.45], [1.27, 0.95, 15.45], [0.0, 2.62, 16.45], [2.62, 0.0, 16.45], [3.57, 1.35, 17.45], [1.66, 3.89, 17.45], [4.28, 3.89, 18.18], [0.95, 1.35, 18.18], [2.62, 2.62, 19.18], [0.0, 0.0, 19.18], [3.89, 0.95, 20.18], [1.35, 4.28, 20.18], [1.34, 1.66, 20.95], [3.86, 3.57, 21.0], [2.6, 0.01, 21.89], [0.02, 2.63, 21.92], [0.85, 4.13, 22.85], [4.15, 1.37, 22.94], [1.45, 1.6, 23.69], [3.48, 4.01, 23.82], [5.19, 0.1, 24.49], [2.7, 2.58, 24.87], [1.63, 4.47, 25.79], [0.42, 3.78, 27.6], [0.54, 1.16, 46.47], [1.56, 0.19, 44.75], [4.8, 2.2, 44.76], [0.56, 3.81, 43.4], [3.18, 1.2, 43.4], [1.89, 2.53, 41.97], [4.48, 5.11, 41.98], [0.57, 1.2, 40.57], [3.19, 3.82, 40.55], [1.88, 5.13, 39.15], [4.5, 2.51, 39.15], [0.57, 3.82, 37.73], [3.19, 1.2, 37.73], [1.88, 2.51, 36.31], [4.5, 5.13, 36.31], [0.57, 1.2, 34.89], [3.19, 3.82, 34.89], [1.88, 5.13, 33.47], [4.5, 2.51, 33.47], [0.55, 3.81, 32.06], [3.2, 1.21, 32.07], [1.87, 2.5, 30.65], [4.5, 5.15, 30.63], [0.67, 1.11, 29.23], [3.08, 3.91, 29.26], [1.86, 5.04, 27.54], [4.51, 2.54, 28.13], [3.51, 1.29, 26.49]], "relaxed_positions_A": [[4.13, 3.94, 7.29], [1.11, 1.3, 7.29], [2.62, 2.62, 8.3], [5.24, 0.0, 8.09], [3.88, 0.94, 9.14], [1.35, 4.3, 9.14], [1.39, 1.71, 10.05], [3.85, 3.54, 10.05], [2.62, 0.0, 10.95], [5.24, 2.62, 11.01], [0.95, 4.0, 11.96], [4.29, 1.24, 11.96], [1.66, 1.27, 12.72], [3.57, 3.97, 12.72], [0.0, 0.0, 13.72], [2.62, 2.62, 13.72], [1.27, 3.57, 14.72], [3.97, 1.66, 14.72], [3.97, 4.28, 15.45], [1.27, 0.95, 15.45], [0.0, 2.62, 16.45], [2.62, 0.0, 16.45], [3.57, 1.35, 17.45], [1.66, 3.89, 17.45], [4.28, 3.89, 18.18], [0.95, 1.35, 18.18], [2.62, 2.62, 19.18], [0.0, 0.0, 19.18], [3.89, 0.95, 20.18], [1.35, 4.28, 20.18], [1.33, 1.67, 20.91], [3.88, 3.57, 20.97], [2.6, 0.02, 21.9], [0.03, 2.63, 21.96], [0.84, 4.16, 22.84], [4.15, 1.35, 22.9], [1.43, 1.62, 23.64], [3.49, 4.0, 23.75], [5.18, 0.11, 24.49], [2.64, 2.65, 24.89], [1.64, 4.45, 25.72], [0.4, 3.79, 27.53], [0.53, 1.16, 46.48], [1.55, 0.19, 44.76], [4.79, 2.19, 44.77], [0.55, 3.81, 43.41], [3.17, 1.19, 43.41], [1.88, 2.52, 41.98], [4.47, 5.11, 41.99], [0.55, 1.19, 40.58], [3.17, 3.81, 40.56], [1.87, 5.12, 39.16], [4.49, 2.5, 39.16], [0.56, 3.81, 37.74], [3.18, 1.19, 37.74], [1.87, 2.5, 36.32], [4.49, 5.12, 36.32], [0.56, 1.19, 34.9], [3.18, 3.81, 34.9], [1.87, 5.12, 33.48], [4.49, 2.5, 33.48], [0.54, 3.81, 32.06], [3.19, 1.2, 32.07], [1.86, 2.49, 30.65], [4.49, 5.14, 30.63], [0.67, 1.1, 29.2], [3.08, 3.9, 29.24], [1.85, 5.02, 27.54], [4.52, 2.54, 28.1], [3.48, 1.3, 26.46]], "largest_force_eV_per_A": 0.079}, "notes_on_the_results": {"warnings": ["Alone, the slab of AlP has states deep in its gap, as a face that isn't fully reconstructed does. Its bare levels, the dipole and the work may therefore be far from a real surface's, and so may the line-up where the crystals hardly bond.", "The joined cell has rearranged, moving an atom of F in CaZnF₄ by 3.3 Å, and another search could end elsewhere.", "The crystals have begun to react or mix, and the values include that. These atoms have lost at least half of their shortest bonds to their own crystal, and are bonded to the other: 1 F of CaZnF₄ (from Zn to Al)."]}, "run_times": ["structure search with the learned potential PET-MAD and D3 (70 atoms): 169 s on 16 vCPUs (Intel Xeon).", "r²SCAN+rVV10 potentials and edges of a bulk crystal in our DFT code, 2 runs (2 to 12 atoms): 9 to 12 s each on 16 vCPUs (AMD EPYC).", "HSE06 band edges of a bulk crystal in our DFT code, 2 runs (2 to 12 atoms): 4 to 11 s each on 16 vCPUs (AMD EPYC).", "r²SCAN+rVV10 relaxation of a slab in our DFT code, 5 runs (28 to 70 atoms): 41 to 332 s each on 16 vCPUs (Intel Xeon).", "r²SCAN+rVV10 single point of a slab in our DFT code, 5 runs (28 to 70 atoms): 11 to 126 s each on 16 vCPUs (AMD EPYC, Intel Xeon)."]}